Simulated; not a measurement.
{"material": "Im-3m Mo(110) on R-3m LiRhO₂(0001)", "family": "metals on semiconductors and insulators", "design": {"substrate": "LiRhO2", "film": "Mo", "fit": 1}, "method": "One abrupt interface between two stoichiometric slabs in vacuum, at 0 K, with the film strained to the substrate. Indices are on the axes of each space group's standard setting. Each crystal was relaxed beforehand in r²SCAN+rVV10 in VASP. The learned potential PET-MAD ranked its faces and endings, and with D3 chose the arrangement, and but for magnetic metals and some other magnets set the film's thinning and inner displacements and each slab's far face, which DFT holds as they are. r²SCAN+rVV10 in our DFT code (PAW, 480 eV, dipole correction) relaxed up to 6 Å on each side of the interface, and the same atoms of each slab alone, for up to three pairs of endings. The values are those of the pair with the highest work of separation less the cost of its two cuts, which is the potential's less what the bare slabs gain in DFT. Band edges are those of the unstrained bulk crystals in HSE06, plus any spin–orbit shift from r²SCAN in VASP, lined up by the atoms' potentials in each slab's middle, and followed to the interface along any field there.", "check_against_measurements": {"summary": "The barriers were compared with published measurements on 249 pairs, whatever face was measured and with a pair's two barriers related by its measured gap, and were 0.45 eV off for electrons and 0.53 for holes (root mean square), with the largest misses on wide gaps. Their differences between two substrates under one metal beat predicting none, though for electrons only narrowly without the gaps of over 5 eV, but those between two metals on one substrate didn't: they were 0.44 eV off against 0.38, though 70% of those measured at 0.2 eV or more had the right sign. The works were compared with those of 62 pairs, mostly from liquid drops on ceramics or glass and then raised by 28% (the median by which the solid metals' calculated surface energies exceed their liquids' measured surface tensions), and were 0.76 J/m² too high on average, most of all on nitrides, SiC and diamond, and their differences were worse than predicting none (1.04 against 0.54 J/m²). The dipole is unchecked. Where two metals' barriers were calculated to differ by 0.65 eV or more, the measured difference was typically a third of that, so a ranking of metals is the calculation's, and may not hold in real contacts. The 25 electron barriers that were calculated at 0.6 eV or less, with 1.5 eV or more for holes, were 0.5 eV too low on average. About a fifth of the library was added after this comparison: most of its magnets, ordered alloys and semimetals, every crystal of over 24 atoms, and those with Pr, Nd or a noble gas. Eleven electron barriers with those metals, seven of them Cr's, were then 0.77 eV off, or 0.43 without Cr on BN, which was 2.2 eV too low. Three more were stopped unfinished.", "properties": {"electron barrier": {"bar": "missed, with an error in a change of substrate of 0.63 eV, against a bar of 0.40 and 1.31 for predicting no change", "least_change_taken_as_resolved": "0.65 eV"}, "hole barrier": {"bar": "missed, with an error in a change of substrate of 0.80 eV, against a bar of 0.40 and 1.71 for predicting no change", "least_change_taken_as_resolved": "0.8 eV"}}, "failed": {"a barrier's change between two metals on one substrate": "an error of 0.44 eV, against a bar of 0.40 and 0.38 for predicting no change", "work of separation": "an error in a change of 1.04 J/m², against a bar of 0.45 and 0.54 for predicting no change"}}, "warnings": ["Nothing tests how far the two crystals would react in time, or whether this interface could be grown. Other faces, endings or oxygen contents can give very different values."], "caution": "Some of these results are doubtful; see the notes after them.", "substrate": {"formula": "LiRhO2", "space_group": "R-3m", "lattice_lengths_A": [3.034, 3.034, 13.973], "face": "(0001)", "cells_in_the_ending": 2, "outer_planes_before_relaxing": "Li, O₂ at 1.2 Å, Rh₂ at 2.3 Å", "on_the_relaxed_bare_face": "each element's outermost atom lies at a depth of 0.0 Å for Li, 0.8 Å for O and 1.9 Å for Rh", "hse06_gap_eV": 3.38, "r2scan_rvv10_gap_without_spin_orbit_coupling_eV": 1.85, "spin_orbit_coupling_included": true, "bare_ionisation_energy_eV": 3.81, "bare_electron_affinity_eV": 0.43}, "film": {"formula": "Mo", "space_group": "Im-3m", "lattice_lengths_A": [3.149, 3.149, 3.149], "face": "(110)", "cells_in_the_ending": 1, "outer_planes_before_relaxing": "Mo, Mo at 2.2 Å", "note": "The lattice lengths are the unstrained crystal's, and the bare levels the strained film's.", "bare_work_function_eV": 4.68}, "fit": "9 cells of Mo(110) on 8 of LiRhO₂(0001), with [1-13] along [10-10], in 63.8 Å² and 182 atoms; the film is strained by +2.5% and −1.4% in the plane and −0.3% along its normal", "values": {"electron_barrier_eV": 1.62, "hole_barrier_eV": 1.76, "work_of_separation_J_per_m2": 0.81, "shortest_distance_across_A": 2.65, "interface_dipole_eV": 2.63}, "standard_errors": {}, "definitions": {"electron_barrier_eV": "The substrate's conduction edge less the Fermi level.", "hole_barrier_eV": "The Fermi level less the substrate's valence edge.", "work_of_separation_J_per_m2": "The energy to part the interface into two relaxed slabs, with the film still strained.", "shortest_distance_across_A": "The shortest distance between an atom of the substrate and one of the film.", "interface_dipole_eV": "How far joining raises the film's levels against the substrate's, from where a common vacuum level puts them."}, "search": ["the learned potential PET-MAD, with D3's dispersion, relaxed 32 placings, and has a work of separation of 1.29 J/m² for this one", "LiRhO₂(0001) is made neutral by a partly filled outer plane, and ends, before relaxing and in 2 cells of its face, in Li, O₂ at 1.2 Å, Rh₂ at 2.3 Å"], "other_endings": [], "bonding": "shortest distance across 2.65 Å (Mo–Li, the film's atom first); contacts within 1.17 times their covalent radii and 0.7 Å of both atoms' shortest: Mo–Li 20.4 per nm² at 2.65–3.24 Å", "structure": {"cell_A": [[0.0, 5.256, 0.0], [-12.137, 0.0, 0.0], [0.0, 0.0, 44.8]], "symbols": "Li O O Rh Rh O O Li Li O O Rh Rh O O Li Li O O Rh Rh O O Li Li O O Rh Rh O O Li Li O O Rh Rh O O Li Li O O Rh Rh O O Li Li O O Rh Rh O O Li Li O O Rh Rh O O Li Li O O Rh Rh O O Li Li O O Rh Rh O O Li Li O O Rh Rh O O Li Li O O Rh Rh O O Li Li O O Rh Rh O O Li Li O O Rh Rh O O Li Li O O Rh Rh O O Li Li O O Rh Rh O O Li Mo Mo Mo Mo Mo Mo Mo Mo Mo Mo Mo Mo Mo Mo Mo Mo Mo Mo Mo Mo Mo Mo Mo Mo Mo Mo Mo Mo Mo Mo Mo Mo Mo Mo Mo Mo Mo Mo Mo Mo Mo Mo Mo Mo Mo Mo Mo Mo Mo Mo Mo Mo Mo Mo", "substrate_atoms": 128, "positions_from_the_learned_potential_A": [[-9.1, 3.55, 7.3], [-7.59, 2.68, 8.07], [-9.1, 5.22, 8.14], [-9.1, 1.75, 9.16], [-7.59, 4.39, 9.23], [-7.59, 0.91, 10.27], [-9.1, 3.47, 10.3], [-7.58, 2.63, 11.51], [-9.1, 5.25, 11.53], [-9.1, 1.75, 12.75], [-7.59, 4.38, 12.75], [-7.59, 0.88, 13.83], [-9.1, 3.5, 13.83], [-9.1, 5.26, 14.92], [-7.59, 2.63, 14.92], [-9.1, 1.75, 16.16], [-7.59, 4.38, 16.16], [-7.59, 0.88, 17.4], [-9.1, 3.5, 17.4], [-9.1, 5.26, 18.49], [-7.59, 2.63, 18.49], [-7.59, 4.38, 19.57], [-9.1, 1.75, 19.57], [-7.6, 0.89, 20.72], [-9.12, 3.51, 20.72], [-9.08, 5.21, 22.0], [-7.56, 2.59, 22.01], [-7.59, 4.35, 23.09], [-9.1, 1.7, 23.04], [-9.12, 3.46, 24.2], [-7.62, 0.79, 24.21], [-7.68, 2.52, 24.72], [-6.07, 3.55, 7.3], [-4.55, 2.68, 8.07], [-6.07, 5.22, 8.14], [-6.07, 1.75, 9.16], [-4.55, 4.39, 9.23], [-4.55, 0.91, 10.27], [-6.07, 3.47, 10.3], [-4.55, 2.63, 11.51], [-6.06, 5.25, 11.53], [-6.07, 1.75, 12.75], [-4.55, 4.38, 12.75], [-4.55, 0.88, 13.83], [-6.07, 3.5, 13.83], [-6.07, 5.26, 14.92], [-4.55, 2.63, 14.92], [-6.07, 1.75, 16.16], [-4.55, 4.38, 16.16], [-4.55, 0.88, 17.4], [-6.07, 3.5, 17.4], [-6.07, 5.26, 18.49], [-4.55, 2.63, 18.49], [-4.55, 4.38, 19.57], [-6.07, 1.75, 19.57], [-4.56, 0.89, 20.73], [-6.1, 3.51, 20.75], [-6.06, 5.2, 22.05], [-4.55, 2.63, 22.1], [-4.55, 4.41, 23.15], [-6.07, 1.7, 23.1], [-6.12, 3.44, 24.25], [-4.57, 0.87, 24.3], [-4.59, 2.71, 24.8], [-3.03, 3.55, 7.3], [-1.52, 2.68, 8.07], [-3.04, 5.22, 8.14], [-3.04, 1.75, 9.16], [-1.52, 4.39, 9.23], [-1.52, 0.91, 10.27], [-3.04, 3.47, 10.3], [-1.51, 2.63, 11.51], [-3.03, 5.25, 11.53], [-3.03, 1.75, 12.75], [-1.52, 4.38, 12.75], [-1.52, 0.88, 13.83], [-3.03, 3.5, 13.83], [-3.03, 5.26, 14.92], [-1.52, 2.63, 14.92], [-3.03, 1.75, 16.16], [-1.52, 4.38, 16.16], [-1.52, 0.88, 17.4], [-3.03, 3.5, 17.4], [-3.03, 5.26, 18.49], [-1.52, 2.63, 18.49], [-1.52, 4.38, 19.57], [-3.03, 1.75, 19.57], [-1.51, 0.89, 20.72], [-3.05, 3.48, 20.74], [-3.05, 0.04, 22.11], [-1.55, 2.68, 22.08], [-1.51, 4.45, 23.13], [-3.03, 1.77, 23.17], [-3.01, 3.6, 24.28], [-1.46, 0.94, 24.27], [-1.5, 2.72, 24.76], [-12.14, 3.55, 7.3], [-10.62, 2.68, 8.07], [-0.0, 5.22, 8.14], [-0.0, 1.75, 9.16], [-10.62, 4.39, 9.23], [-10.62, 0.91, 10.27], [-0.0, 3.47, 10.3], [-10.62, 2.63, 11.51], [-12.13, 5.25, 11.53], [-12.14, 1.75, 12.75], [-10.62, 4.38, 12.75], [-10.62, 0.88, 13.83], [-12.14, 3.5, 13.83], [-12.14, 5.26, 14.92], [-10.62, 2.63, 14.92], [-12.14, 1.75, 16.16], [-10.62, 4.38, 16.16], [-10.62, 0.88, 17.4], [-12.14, 3.5, 17.4], [-12.14, 5.26, 18.49], [-10.62, 2.63, 18.49], [-10.62, 4.38, 19.57], [-12.14, 1.75, 19.57], [-10.64, 0.9, 20.71], [-12.13, 3.52, 20.73], [-12.13, 0.02, 22.04], [-10.61, 2.64, 22.0], [-10.61, 4.4, 23.07], [-12.13, 1.76, 23.08], [-12.1, 3.55, 24.22], [-10.61, 0.86, 24.19], [-10.64, 2.59, 24.71], [-9.8, 4.67, 37.5], [-9.13, 3.21, 35.38], [-9.8, 4.67, 33.17], [-9.13, 3.22, 30.94], [-9.79, 4.68, 28.68], [-9.11, 3.37, 26.62], [-0.36, 5.25, 37.5], [-11.82, 3.79, 35.38], [-0.36, 5.25, 33.17], [-11.8, 3.78, 30.96], [-0.36, 5.22, 28.72], [-11.87, 3.74, 26.58], [-11.15, 2.33, 37.5], [-10.47, 0.87, 35.38], [-11.15, 2.33, 33.17], [-10.47, 0.88, 30.94], [-11.15, 2.32, 28.68], [-10.5, 0.83, 26.5], [-3.06, 0.58, 37.5], [-2.38, 4.38, 35.38], [-3.06, 0.58, 33.17], [-2.37, 4.36, 30.98], [-3.05, 0.54, 28.78], [-2.42, 4.26, 26.59], [-1.71, 2.92, 37.5], [-1.03, 1.46, 35.38], [-1.71, 2.92, 33.17], [-1.02, 1.44, 30.97], [-1.67, 2.9, 28.76], [-1.02, 1.23, 26.59], [-5.76, 1.17, 37.5], [-5.08, 4.96, 35.38], [-5.76, 1.17, 33.17], [-5.09, 4.97, 30.96], [-5.78, 1.17, 28.72], [-5.13, 5.12, 26.53], [-4.41, 3.5, 37.5], [-3.73, 2.04, 35.38], [-4.41, 3.5, 33.17], [-3.74, 2.03, 30.97], [-4.39, 3.5, 28.77], [-3.61, 1.91, 26.81], [-8.45, 1.75, 37.5], [-7.78, 0.29, 35.38], [-8.45, 1.75, 33.17], [-7.8, 0.31, 30.96], [-8.45, 1.76, 28.66], [-7.81, 0.42, 26.44], [-7.1, 4.09, 37.5], [-6.43, 2.62, 35.38], [-7.11, 4.09, 33.17], [-6.45, 2.64, 30.96], [-7.1, 4.13, 28.74], [-6.37, 2.88, 26.73]], "relaxed_positions_A": [[-9.1, 3.55, 7.3], [-7.59, 2.68, 8.07], [-9.1, 5.22, 8.14], [-9.1, 1.75, 9.16], [-7.59, 4.39, 9.23], [-7.59, 0.91, 10.27], [-9.1, 3.47, 10.3], [-7.58, 2.63, 11.51], [-9.1, 5.25, 11.53], [-9.1, 1.75, 12.75], [-7.59, 4.38, 12.75], [-7.59, 0.88, 13.83], [-9.1, 3.5, 13.83], [-9.1, 5.26, 14.92], [-7.59, 2.63, 14.92], [-9.1, 1.75, 16.16], [-7.59, 4.38, 16.16], [-7.59, 0.88, 17.4], [-9.1, 3.5, 17.4], [-9.1, 5.26, 18.49], [-7.59, 2.63, 18.49], [-7.59, 4.38, 19.57], [-9.1, 1.75, 19.57], [-7.59, 0.88, 20.81], [-9.11, 3.48, 20.84], [-9.12, 5.24, 22.1], [-7.62, 2.62, 22.05], [-7.6, 4.37, 23.16], [-9.11, 1.73, 23.17], [-9.1, 3.47, 24.29], [-7.58, 0.86, 24.2], [-7.59, 2.56, 25.02], [-6.07, 3.55, 7.3], [-4.55, 2.68, 8.07], [-6.07, 5.22, 8.14], [-6.07, 1.75, 9.16], [-4.55, 4.39, 9.23], [-4.55, 0.91, 10.27], [-6.07, 3.47, 10.3], [-4.55, 2.63, 11.51], [-6.06, 5.25, 11.53], [-6.07, 1.75, 12.75], [-4.55, 4.38, 12.75], [-4.55, 0.88, 13.83], [-6.07, 3.5, 13.83], [-6.07, 5.26, 14.92], [-4.55, 2.63, 14.92], [-6.07, 1.75, 16.16], [-4.55, 4.38, 16.16], [-4.55, 0.88, 17.4], [-6.07, 3.5, 17.4], [-6.07, 5.26, 18.49], [-4.55, 2.63, 18.49], [-4.55, 4.38, 19.57], [-6.07, 1.75, 19.57], [-4.55, 0.9, 20.8], [-6.07, 3.51, 20.82], [-6.1, 5.22, 22.05], [-4.55, 2.64, 22.03], [-4.56, 4.39, 23.13], [-6.08, 1.72, 23.1], [-6.07, 3.46, 24.18], [-4.56, 0.9, 24.15], [-4.59, 2.68, 25.03], [-3.03, 3.55, 7.3], [-1.52, 2.68, 8.07], [-3.04, 5.22, 8.14], [-3.04, 1.75, 9.16], [-1.52, 4.39, 9.23], [-1.52, 0.91, 10.27], [-3.04, 3.47, 10.3], [-1.51, 2.63, 11.51], [-3.03, 5.25, 11.53], [-3.03, 1.75, 12.75], [-1.52, 4.38, 12.75], [-1.52, 0.88, 13.83], [-3.03, 3.5, 13.83], [-3.03, 5.26, 14.92], [-1.52, 2.63, 14.92], [-3.03, 1.75, 16.16], [-1.52, 4.38, 16.16], [-1.52, 0.88, 17.4], [-3.03, 3.5, 17.4], [-3.03, 5.26, 18.49], [-1.52, 2.63, 18.49], [-1.52, 4.38, 19.57], [-3.03, 1.75, 19.57], [-1.52, 0.9, 20.82], [-3.03, 3.52, 20.83], [-3.02, -0.01, 22.07], [-1.48, 2.67, 22.08], [-1.51, 4.42, 23.19], [-3.03, 1.76, 23.13], [-3.05, 3.51, 24.2], [-1.52, 0.93, 24.23], [-1.59, 2.69, 25.06], [-12.14, 3.55, 7.3], [-10.62, 2.68, 8.07], [-0.0, 5.22, 8.14], [-0.0, 1.75, 9.16], [-10.62, 4.39, 9.23], [-10.62, 0.91, 10.27], [-0.0, 3.47, 10.3], [-10.62, 2.63, 11.51], [-12.13, 5.25, 11.53], [-12.14, 1.75, 12.75], [-10.62, 4.38, 12.75], [-10.62, 0.88, 13.83], [-12.14, 3.5, 13.83], [-12.14, 5.26, 14.92], [-10.62, 2.63, 14.92], [-12.14, 1.75, 16.16], [-10.62, 4.38, 16.16], [-10.62, 0.88, 17.4], [-12.14, 3.5, 17.4], [-12.14, 5.26, 18.49], [-10.62, 2.63, 18.49], [-10.62, 4.38, 19.57], [-12.14, 1.75, 19.57], [-10.62, 0.86, 20.83], [-12.13, 3.49, 20.85], [-12.11, 0.02, 22.12], [-10.62, 2.67, 22.11], [-10.62, 4.4, 23.22], [-12.13, 1.77, 23.19], [-12.15, 3.52, 24.3], [-10.61, 0.89, 24.29], [-10.66, 2.61, 25.05], [-9.77, 4.64, 38.2], [-9.09, 3.18, 36.08], [-9.77, 4.64, 33.87], [-9.1, 3.18, 31.63], [-9.77, 4.65, 29.37], [-9.11, 3.24, 27.27], [-0.33, 5.23, 38.2], [-11.79, 3.76, 36.08], [-0.33, 5.23, 33.87], [-11.78, 3.76, 31.64], [-0.32, 5.21, 29.4], [-11.84, 3.75, 27.26], [-11.12, 2.31, 38.2], [-10.44, 0.84, 36.08], [-11.12, 2.31, 33.87], [-10.44, 0.85, 31.63], [-11.12, 2.3, 29.38], [-10.44, 0.84, 27.19], [-3.03, 0.55, 38.2], [-2.35, 4.35, 36.08], [-3.03, 0.55, 33.87], [-2.34, 4.34, 31.65], [-3.02, 0.53, 29.45], [-2.4, 4.31, 27.3], [-1.68, 2.89, 38.2], [-1.0, 1.43, 36.08], [-1.68, 2.89, 33.87], [-0.99, 1.43, 31.64], [-1.66, 2.88, 29.43], [-1.0, 1.35, 27.3], [-5.72, 1.14, 38.2], [-5.05, 4.93, 36.08], [-5.72, 1.14, 33.87], [-5.06, 4.93, 31.65], [-5.74, 1.14, 29.44], [-5.05, 4.97, 27.28], [-4.37, 3.47, 38.2], [-3.7, 2.01, 36.08], [-4.38, 3.47, 33.87], [-3.7, 2.01, 31.66], [-4.37, 3.48, 29.46], [-3.67, 1.98, 27.41], [-8.42, 1.72, 38.2], [-7.74, 0.26, 36.08], [-8.42, 1.72, 33.87], [-7.76, 0.27, 31.64], [-8.44, 1.73, 29.38], [-7.73, 0.33, 27.22], [-7.07, 4.06, 38.2], [-6.4, 2.59, 36.08], [-7.07, 4.06, 33.87], [-6.41, 2.6, 31.65], [-7.08, 4.09, 29.42], [-6.36, 2.65, 27.4]], "largest_force_eV_per_A": 0.076}, "notes_on_the_results": {"known_limit": "Against measurements of liquid metals on crystals with a gap, this method's works of separation did worse than predicting no change. They are those of ideal, clean faces, and can be many times the measured ones, above all on diamond, SiC and nitrides. Our DFT code often warns that a k-mesh, which is shifted off Γ, lacks the crystal's symmetry. For 107 bulk crystals with that warning, the HSE06 gaps were within 0.1 eV of VASP's. Its effect on the slabs is untested. ", "warnings": ["LiRhO₂'s bare levels, and so the dipole, are those of its partly filled plane, and may be far from a real surface's. So may the line-up, where the crystals hardly bond."]}, "run_times": ["structure search with the learned potential PET-MAD and D3 (182 atoms): 338 s on 16 vCPUs (AMD EPYC).", "r²SCAN+rVV10 potentials and edges of a bulk crystal in our DFT code (4 atoms): 7 s on 16 vCPUs (AMD EPYC).", "HSE06 band edges of a bulk crystal in our DFT code (4 atoms): 5 s on 16 vCPUs (AMD EPYC).", "r²SCAN+rVV10 relaxation of a slab in our DFT code, 3 runs (54 to 182 atoms): 34 to 1,932 s each on 16 vCPUs (AMD EPYC).", "r²SCAN+rVV10 single point of a slab in our DFT code (182 atoms): 741 s on 60 vCPUs (AMD EPYC).", "r²SCAN+rVV10 single point of a slab in our DFT code, 2 runs (54 to 128 atoms): 20 to 77 s each on 16 vCPUs (AMD EPYC)."]}